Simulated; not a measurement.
{"property": "how strain changes a point defect's energies", "host": "bixbyite Y2O3", "formula": "Y2O3", "defect": "Fe on a site of Y", "symbol": "Fe_Y", "method": "Plane-wave PAW DFT, in a supercell of 160 sites with one k-point away from Γ, Gaussian smearing of 0.01 eV and no symmetry, at 0 K and without vibrations, dispersion or spin–orbit coupling. Each charge starts from its own lowest site, structure and spin, which a search of many sites, rebonded shapes and random moves had found in r²SCAN and HSE06, without strain. HSE06 relaxed the atoms to 0.005 eV/Å without strain, and to 0.01 at each strain of the series. DD-r²SCAN and r²SCAN each moved the atoms again, without strain. Each method has its own lattice and elastic constants, and its cutoff's middle is 510 eV in HSE06, 570 eV in DD-r²SCAN and 570 eV in r²SCAN. DD-r²SCAN is a dielectric-dependent global hybrid on r²SCAN, whose 26.7% of exact exchange is the inverse of r²SCAN's optical permittivity. Each relaxed cell was searched for lower electronic states, with an open shell's net spin held. A strained one starts from the unstrained structure and magnetic order, so another form may come lower under strain. Dipoles come from the stress less the perfect supercell's, averaged over the defect's own symmetry. Charged formation energies have Kumagai and Oba's correction, with r²SCAN's static permittivity and its slope in the strain. Their dipoles take the band edge's own slope, in place of the program's estimated offset.", "known_error": "Against measurements, and as a share of their mean size, HSE06 missed the volumes of 12 dopants in Si, Ge, GaAs and diamond by 20% on average, the pressure shifts of 16 levels in Si, Ge, GaAs and InP by 19%, and the traceless dipoles of 6 defects in Si and diamond by 26%, with every clear sign right. Most of those levels' shifts are largely the band's own. No other host was checked, and so no oxide or nitride.", "definitions": "Strain and stress are positive in tension. The conventional cell's a lies along x and its b in the plane of x and y, and tensors are listed as xx, yy, zz, yz, xz and xy. The elastic dipole is minus the formation energy's slope in the strain, with the atoms' chemical potentials fixed. The relaxation volume is that energy's slope in the pressure, where 1 Å³ is 6.24 meV/GPa. It's the crystal's change of volume at a fixed number of sites. An atom's listed neighbours are only its nearest, and may leave out bonds that are over about a tenth longer. A charged defect's values depend on where its electrons go, and have the Fermi level tied to the valence band's top unless they name the conduction band. Where a strain splits either edge, dipoles and slopes take its mean, while the series takes the highest valence state and the lowest conduction one. Under biaxial strain the crystal is a film on the named plane with a free face, and under uniaxial stress a bar along the named direction with free sides, both by linear elasticity. Planes or directions that are alike in HSE06 are listed apart where another method tells them apart. They may be alike only by chance. Otherwise that method's state has less symmetry, or a slight distortion was averaged away in HSE06, and then which of them is singled out is arbitrary. Slopes are for the printed orientation under each equivalent plane or direction. The series takes at each sign the one that lowers the energy most, as if the defect could turn. Each charge is oriented and turned by itself, so the difference of two charges' printed slopes needn't be a level's. The values hold only for the printed form and its copies under the host's symmetry. Any form on an unlike site or along an unlike bond wasn't strained, though it can lie close in energy and have slopes of the other sign.", "notes": ["By the search it can also take the charge -2 and +2, at which it wasn't strained.", "All the methods share a supercell and k-point that needn't have the host's symmetry. Where an unpaired electron has nearly equal orbitals to choose from, that can pick one or turn the dipole."], "host_crystal": {"space_group": "Ia-3", "a_b_c_Å": {"HSE06": [10.587, 10.587, 10.587], "DD-r²SCAN": [10.566, 10.566, 10.566], "r²SCAN": [10.609, 10.609, 10.609]}, "volume_per_atom_Å3": {"HSE06": 14.83, "DD-r²SCAN": 14.75, "r²SCAN": 14.93}, "bulk_modulus_GPa": {"HSE06": 149, "DD-r²SCAN": 156, "r²SCAN": 149}, "elastic_constants_in_HSE06_GPa": {"C11": 226, "C12": 110, "C44": 76}, "band_gap_eV": {"HSE06": 5.69, "DD-r²SCAN": 6.87, "r²SCAN": 4.67}, "gap_under_pressure_meV_per_GPa": {"HSE06": 28.9, "DD-r²SCAN": 29.2, "r²SCAN": 27.2}, "dipole_to_add_per_unit_charge_for_the_conduction_band_in_HSE06_eV": [4.3, 4.3, 4.3, 0.0, 0.0, 0.0]}, "states": [{"charge": 1, "net_spin_μB": 4, "structure_in_HSE06": {"point_group_within_0.04_Å": "-1", "in_words": "One Fe has 4 O at 1.93 Å and 2 O at 2.23 to 2.24 Å, and lies on a site of Y, which in the perfect crystal has 6 neighbours at a mean 2.28 Å. The host's other largest moves are O by 0.38 Å, O by 0.38 Å, O by 0.37 Å and O by 0.37 Å. The largest moments, in μB, are 3.65 on Fe, 0.11 on O and 0.11 on O.", "nearest_atoms_Å": ["Fe 0.00 0.00 0.00", "O -0.79 -1.21 -1.28", "O 0.79 1.21 1.28", "O 1.25 0.78 -1.24", "O -1.26 -0.78 1.24", "O 1.38 -1.46 0.98", "O -1.38 1.47 -0.98"]}, "Bader_charges_and_volumes_in_HSE06": "Fe +1.99 e and 7.8 Å³; the perfect host's O -1.49 e and 16.2 Å³; the perfect host's Y +2.23 e and 12.8 Å³", "elastic_dipole_eV": {"HSE06": [-12.8, -15.4, -11.9, 0.0, 0.0, -4.2], "DD-r²SCAN": [-13.9, -16.2, -13.3, 0.1, 0.0, -3.8], "r²SCAN": [-13.0, -15.7, -12.0, -0.3, 0.1, -4.0]}, "relaxation_volume_Å3": {"HSE06": -14.4, "DD-r²SCAN": -14.9, "r²SCAN": -14.6}, "relaxation_volume_with_the_Fermi_level_at_the_conduction_band_Å3": {"HSE06": -9.7, "DD-r²SCAN": -10.2, "r²SCAN": -10.2}, "slopes_of_the_formation_energy": {"meV_per_%_of_biaxial_strain": {"(0 0 1)": {"HSE06": 165, "DD-r²SCAN": 168, "r²SCAN": 166}, "(0 1 0)": {"HSE06": 96, "DD-r²SCAN": 110, "r²SCAN": 92}, "(1 0 0)": {"HSE06": 148, "DD-r²SCAN": 157, "r²SCAN": 147}}, "meV_per_%_of_strain_under_uniaxial_stress": {"[1 1 0]": {"HSE06": 117, "DD-r²SCAN": 113, "r²SCAN": 114}, "[1 -1 0]": {"HSE06": 16, "DD-r²SCAN": 23, "r²SCAN": 19}, "[1 0 -1], [1 0 1]": {"HSE06": 39, "DD-r²SCAN": 44, "r²SCAN": 37}, "[0 1 -1]": {"HSE06": 60, "DD-r²SCAN": 64, "r²SCAN": 56}, "[0 1 1]": {"HSE06": 59, "DD-r²SCAN": 63, "r²SCAN": 62}}}}, {"charge": 0, "net_spin_μB": 5, "structure_in_HSE06": {"point_group_within_0.04_Å": "-3", "in_words": "One Fe has 6 O at 2.12 Å, and lies on a site of Y, which in the perfect crystal has 6 neighbours at a mean 2.28 Å. The largest moments, in μB, are 4.26 on Fe, 0.11 on O, 0.11 on O and 0.11 on O.", "nearest_atoms_Å": ["Fe 0.00 0.00 0.00", "O -1.32 1.39 -0.92", "O -0.92 -1.32 -1.39", "O 1.32 -1.39 0.92", "O 0.92 1.32 1.39", "O 1.39 0.92 -1.32", "O -1.39 -0.92 1.32"]}, "Bader_charges_and_volumes_in_HSE06": "Fe +1.94 e and 8.7 Å³", "elastic_dipole_eV": {"HSE06": [-10.9, -10.9, -10.9, 1.1, -1.1, -1.1], "DD-r²SCAN": [-11.9, -11.9, -11.9, 1.1, -1.1, -1.1], "r²SCAN": [-11.0, -11.0, -11.0, 1.1, -1.1, -1.1]}, "relaxation_volume_Å3": {"HSE06": -11.8, "DD-r²SCAN": -12.2, "r²SCAN": -11.9}, "slopes_of_the_formation_energy": {"meV_per_%_of_biaxial_strain": {"(0 0 1), (0 1 0), (1 0 0)": {"HSE06": 112, "DD-r²SCAN": 119, "r²SCAN": 110}}, "meV_per_%_of_strain_under_uniaxial_stress": {"[1 1 0], [1 0 1], [0 1 -1]": {"HSE06": 59, "DD-r²SCAN": 62, "r²SCAN": 57}, "[1 -1 0], [1 0 -1], [0 1 1]": {"HSE06": 31, "DD-r²SCAN": 35, "r²SCAN": 31}}}}, {"charge": -1, "net_spin_μB": 4, "structure_in_HSE06": {"point_group_within_0.04_Å": "-1", "in_words": "One Fe has 6 O at 2.23 to 2.29 Å, and lies on a site of Y, which in the perfect crystal has 6 neighbours at a mean 2.28 Å. The largest moments, in μB, are 3.70 on Fe.", "nearest_atoms_Å": ["Fe 0.00 0.00 0.00", "O -1.36 1.46 -1.01", "O 1.36 -1.46 1.01", "O -1.04 -1.39 -1.49", "O 1.04 1.39 1.49", "O 1.49 1.04 -1.38", "O -1.49 -1.04 1.38"]}, "Bader_charges_and_volumes_in_HSE06": "Fe +1.45 e and 11.6 Å³", "elastic_dipole_eV": {"HSE06": [-4.2, -3.7, -4.3, 1.1, -0.8, -0.4], "DD-r²SCAN": [-4.8, -4.0, -4.9, 1.3, -0.9, -0.3], "r²SCAN": [-5.1, -4.2, -5.2, 1.2, -0.8, -0.1]}, "relaxation_volume_Å3": {"HSE06": -4.4, "DD-r²SCAN": -4.7, "r²SCAN": -5.2}, "relaxation_volume_with_the_Fermi_level_at_the_conduction_band_Å3": {"HSE06": -9.0, "DD-r²SCAN": -9.4, "r²SCAN": -9.6}, "slopes_of_the_formation_energy": {"meV_per_%_of_biaxial_strain": {"(0 0 1)": {"HSE06": 37, "DD-r²SCAN": 39, "r²SCAN": 40}, "(0 1 0)": {"HSE06": 49, "DD-r²SCAN": 57, "r²SCAN": 61}, "(1 0 0)": {"HSE06": 39, "DD-r²SCAN": 41, "r²SCAN": 44}}, "meV_per_%_of_strain_under_uniaxial_stress": {"[1 1 0]": {"HSE06": 20, "DD-r²SCAN": 20, "r²SCAN": 18}, "[1 -1 0], [1 0 -1]": {"HSE06": 10, "DD-r²SCAN": 12, "r²SCAN": 15}, "[1 0 1]": {"HSE06": 30, "DD-r²SCAN": 34, "r²SCAN": 34}, "[0 1 -1]": {"HSE06": 28, "DD-r²SCAN": 32, "r²SCAN": 32}, "[0 1 1]": {"HSE06": 3, "DD-r²SCAN": 1, "r²SCAN": 3}}}}], "levels": [{"transition": "(+1/0)", "above_the_valence_band_eV": {"HSE06": 0.93, "DD-r²SCAN": 1.25, "r²SCAN": 0.81}, "growth_of_its_distance_from_the_valence_band_meV_per_GPa": {"HSE06": 16, "DD-r²SCAN": 16, "r²SCAN": 17}, "growth_of_its_distance_from_the_conduction_band_meV_per_GPa": {"HSE06": 13, "DD-r²SCAN": 13, "r²SCAN": 10}}, {"transition": "(0/-1)", "above_the_valence_band_eV": {"HSE06": 3.34, "DD-r²SCAN": 4.22, "r²SCAN": 2.94}, "growth_of_its_distance_from_the_valence_band_meV_per_GPa": {"HSE06": 46, "DD-r²SCAN": 47, "r²SCAN": 42}, "growth_of_its_distance_from_the_conduction_band_meV_per_GPa": {"HSE06": -17, "DD-r²SCAN": -18, "r²SCAN": -14}}], "agreement_of_the_methods": "Each of the defect's volumes and slopes has 3 methods. Of the 27 that aren't close to zero, they agree on every sign, and their range is a median 11% of the largest size. They agree on the order of the charges' volumes.", "series_in_HSE06": {"hydrostatic_pressure": {"volume_change_%": [-1.5, 0.0, 1.5], "pressure_GPa": [2.31, 0.0, -2.16], "band_gap_eV": [5.75, 5.685, 5.621], "charge_+1": {"change_in_formation_energy_meV": [-207, 0, 192], "the_same_at_the_conduction_band_meV": [-142, 0, 128], "mean_distance_from_Fe_to_its_4_nearest_O_Å": [1.923, 1.928, 1.933]}, "charge_0": {"change_in_formation_energy_meV": [-168, 0, 160], "mean_distance_from_Fe_to_its_6_nearest_O_Å": [2.111, 2.123, 2.136]}, "charge_-1": {"change_in_formation_energy_meV": [-65, 0, 57], "mean_distance_from_Fe_to_its_6_nearest_O_Å": [2.251, 2.268, 2.285]}, "(+1/0)_above_the_valence_band_eV": [0.964, 0.925, 0.893], "(0/-1)_above_the_valence_band_eV": [3.44, 3.336, 3.234]}, "biaxial_strain_on_(0 0 1)_unless_another_is_named": {"strain_%": [-2.0, -1.0, 0.0, 1.0, 2.0], "stress_GPa": [-4.82, -2.34, 0.0, 2.22, 4.31], "volume_change_per_unit_strain": 1.02, "band_gap_eV": [5.732, 5.714, 5.685, 5.617, 5.537], "rise_of_the_valence_top_beyond_its_mean_slope_meV": [33, 13, 0, 23, 56], "charge_+1": {"plane": ["(0 0 1)", "(0 0 1)", null, "(0 1 0)", "(0 1 0)"], "change_in_formation_energy_meV": [-309, -154, 0, 109, 209], "the_same_at_the_conduction_band_meV": [-262, -126, 0, 41, 61], "mean_distance_from_Fe_to_its_4_nearest_O_Å": [1.912, 1.92, 1.928, 1.924, 1.918]}, "charge_0": {"change_in_formation_energy_meV": [-235, -115, 0, 108, 209], "mean_distance_from_Fe_to_its_6_nearest_O_Å": [2.108, 2.116, 2.123, 2.132, 2.142]}, "charge_-1": {"plane": ["(0 1 0)", "(0 1 0)", null, "(0 0 1)", "(0 0 1)"], "change_in_formation_energy_meV": [-160, -71, 0, 5, -20], "mean_distance_from_Fe_to_its_6_nearest_O_Å": [2.25, 2.259, 2.268, 2.282, 2.298]}, "(+1/0)_above_the_valence_band_eV": [0.999, 0.965, 0.925, 0.924, 0.925], "(0/-1)_above_the_valence_band_eV": [3.411, 3.38, 3.336, 3.232, 3.107]}, "uniaxial_stress_along_[1 1 0]_unless_another_is_named": {"strain_%": [-1.0, 0.0, 1.0], "stress_GPa": [-1.86, 0.0, 1.8], "volume_change_per_unit_strain": 0.41, "band_gap_eV": [5.696, 5.685, 5.658], "rise_of_the_valence_top_beyond_its_mean_slope_meV": [5, 0, 8], "charge_+1": {"direction": ["[1 1 0]", null, "[1 -1 0]"], "change_in_formation_energy_meV": [-112, 0, 20], "the_same_at_the_conduction_band_meV": [-102, 0, -7], "mean_distance_from_Fe_to_its_4_nearest_O_Å": [1.92, 1.928, 1.926]}, "charge_0": {"direction": ["[1 1 0]", null, "[1 -1 0]"], "change_in_formation_energy_meV": [-61, 0, 29], "mean_distance_from_Fe_to_its_6_nearest_O_Å": [2.121, 2.123, 2.127]}, "charge_-1": {"direction": ["[1 0 1]", null, "[0 1 1]"], "change_in_formation_energy_meV": [-40, 0, -12], "mean_distance_from_Fe_to_its_6_nearest_O_Å": [2.265, 2.268, 2.275]}, "(+1/0)_above_the_valence_band_eV": [0.977, 0.925, 0.934], "(0/-1)_above_the_valence_band_eV": [3.356, 3.336, 3.295]}}, "run_times": ["HSE06 relaxation and search for lower states of the perfect supercell, in the DFT code (160 atoms): 39 s on one H200.", "HSE06 relaxation and search for lower states, in the DFT code, 3 runs (160 atoms): 43 to 70 s each on one H100.", "HSE06 relaxations and searches for lower states under strain of the perfect supercell, in the DFT code, 6 runs (160 atoms): 62 to 116 s each on one H200.", "HSE06 relaxations and searches for lower states under strain of the perfect supercell, in the DFT code (160 atoms): 123 s on one H100.", "HSE06 relaxations and searches for lower states under strain, in the DFT code, 3 runs (160 atoms): 232 to 523 s each on one H100.", "DD-r²SCAN relaxation and search for lower states of the perfect supercell, in the DFT code (160 atoms): 51 s on one H200.", "DD-r²SCAN relaxation and search for lower states, in the DFT code, 3 runs (160 atoms): 55 to 134 s each on one H100.", "r²SCAN relaxation and search for lower states of the perfect supercell, in the DFT code (160 atoms): 117 s on 16 vCPUs (AMD EPYC).", "r²SCAN relaxation and search for lower states, in the DFT code, 3 runs (160 atoms): 207 to 1,679 s each on 16 vCPUs (AMD EPYC, Intel Xeon)."]}